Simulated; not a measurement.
{"subject": "Diffusion of Ir's own atoms along the coincidence interface of Ir(111) with Ta-terminated WC-type TaN(0001)", "series": ["Solutes and the host's own atoms diffusing along the coincidence interface of Ir(111) with Ta-terminated WC-type TaN(0001), in which the moving element changes", "Diffusion of the host's own atoms along interfaces of Ir (fcc), in which the liner or cap changes"], "method": "Plane-wave PAW r²SCAN, at a cutoff of 570 eV, with no spin–orbit coupling, zero-point energy, tunnelling or entropy. The periodic cell has 187 sites and one defect, 10.9 Å from its images. Its size is fixed, as are the atoms at its second interface, 13.4 Å away through the Ir and 10.9 Å on the other side. The perfect crystal's cell has 108 sites, and meshes that are about as dense. A learned potential proposed the defect's forms and the hops between them, some of several atoms at once, from 4.5 Å into the Ir, where heights are negative, to 1.0 Å beyond the interface. An optimiser of ours then relaxed on r²SCAN's forces the forms that might be lowest, and the forms and saddles of the lowest routes, aiming at 0.03 eV/Å, on 4 k-points and with a Gaussian smearing of 0.25 eV. Those runs had no spin. Hops in which atoms pass from site to site in a ring round the cell were left out. Each relaxed hop was traced from end to end, in steps that move no atom by more than about 1 Å, so a short one may have no points but its ends and its top. No frequencies were calculated. Each energy is a single point on 25 k-points, with a search for lower electronic states, extrapolated from a smearing of 0.15 eV. There the program solves a few k-points and interpolates to the rest, and the search's trials take a coarser mesh. The other methods are such single points on r²SCAN's deciding structures, on 25 k-points, scaled to their own volume of Ir: PBEsol (480 eV, lengths × 0.9959) and RPBE (480 eV, lengths × 1.011). Lengths, charges and moments are r²SCAN's. A route is a chain of hops that carries the defect on without end, at least partly along the named direction, and its migration barrier is its highest point over that defect's lowest form. An activation energy adds the cost of forming that defect, with the host's atoms taken from or given to the perfect crystal.", "known_errors": "In random cases without a gap, a second search, twice as hard and on another potential, changed the easiest direction's value by 0.03 eV on average (2% of the mean value), and by over 0.1 eV in 4 of 32, and the other direction's by 0.02 eV on average (1% of the mean value), and by over 0.1 eV in 3 of 32. In tests, mostly of metals' grain boundaries, a new search in a cell of about twice the area changed the easiest direction's value by 0.15 eV on average (8% of the mean value), and by over 0.1 eV in 7 of 12, and the other direction's by 0.13 eV on average (6% of the mean value), and by over 0.1 eV in 3 of 11. One ordered boundary or interface at 0 K isn't a real one, which is more disordered and has many routes.", "lab_check": "This sort missed its lab check, of activation energies along wires' interfaces. Differences between liners or caps were off by 0.39 eV, or 128% of their measured size. Real liners and caps are often amorphous, and ours are crystals.", "clean_interface": {"method": "r²SCAN", "surface_cells_of_wire_and_partner": [16, 13], "angle_between_their_shortest_lattice_vectors_deg": 13.9, "wire_strain_percent": 0, "partner_principal_strains_percent": [2.7, 2.7], "wire_thickness_A": 13.4, "partner_thickness_A": 10.9, "wire_atoms_in_a_full_layer": 16, "wire_atoms_added_at_the_interface": 0, "wires_outer_layers": [{"atoms": 16, "spacing_from_the_partners_first_layer_A": 2.27}], "pairs_across_the_interface": {"Ir-N": {"shortest_A": 3.61}, "Ir-Ta": {"shortest_A": 2.5, "within_3.73_A": {"pairs_per_nm2": 52.7, "mean_A": 3.01}}}, "work_of_separation_J_m2": 6.1, "work_of_parting_one_layer_within_the_wire_J_m2": 3.76, "found_by": "learned potentials' searches over translations and the number of the wire's atoms, with the lowest forms relaxed in r²SCAN. The orientation and termination were chosen, and the interface was kept sharp."}, "in_the_perfect_crystal": [{"defect": "the Ir vacancy", "searched": {"PET-MAD": {"starts": 5, "forms": 1, "paths": 1}, "r²SCAN": {"forms": 1, "paths": 1}}, "forms": [{"form": "A", "emptiest_Ir_site_before_it_was_emptied": {"neighbours_A": {"Ir": [2.72, 2.72, 2.72, 2.72, 2.72, 2.72, 2.72, 2.72, 2.72, 2.72, 2.72, 2.72]}, "next_atom_beyond_those_A": 3.84, "Voronoi_volume_A3": 14.2}, "nearest_atom_to_that_site_now_A": 2.68, "over_the_lowest_form_eV": {"r²SCAN": 0.0}}], "formation_energy_eV": {"r²SCAN": 1.67, "PBEsol": 1.91, "RPBE": 1.58}, "main_hops": [{"hop": 1, "between_forms": ["A", "A"], "atoms_that_move_A": [["Ir", 2.64]], "Ir_at_the_top": {"neighbours_A": {"Ir": [2.49, 2.49, 2.49, 2.49, 2.9, 2.9, 2.9, 2.91]}, "next_atom_beyond_those_A": 3.6, "Voronoi_volume_A3": 17.7, "Bader_charge_e": 0.09}, "top_over_its_two_ends_eV": {"r²SCAN": [2.66, 2.66]}, "top_over_the_lowest_form_eV": {"r²SCAN": 2.66}}], "lowest_route_in_any_direction": {"hops_in_a_repeat": 1, "repeat_A": 2.72, "highest_hop": 1, "migration_barrier_eV": {"r²SCAN": 2.66, "PBEsol": 2.8, "RPBE": 2.49}}}, {"defect": "the Ir interstitial", "searched": {"PET-MAD": {"starts": 36, "forms": 2, "paths": 62}, "r²SCAN": {"forms": 2, "paths": 1}}, "forms": [{"form": "A", "Ir_atom_farthest_off_a_site": {"neighbours_A": {"Ir": [2.2, 2.39, 2.39, 2.4, 2.4, 2.76, 2.89, 2.91, 2.91, 2.93]}, "next_atom_beyond_those_A": 3.8, "Voronoi_volume_A3": 12.7, "from_the_nearest_Ir_site_A": 1.1, "Bader_charge_e": -0.03}, "host_atoms_well_off_their_sites": 2, "over_the_lowest_form_eV": {"r²SCAN": 0.0}}, {"form": "B", "Ir_atom_farthest_off_a_site": {"neighbours_A": {"Ir": [2.22, 2.22, 2.22, 2.22]}, "next_atom_beyond_those_A": 3.19, "Voronoi_volume_A3": 13.6, "from_the_nearest_Ir_site_A": 1.66, "Bader_charge_e": 0.2}, "host_atoms_well_off_their_sites": 1, "over_the_lowest_form_eV": {"r²SCAN": 1.78}}], "formation_energy_eV": {"r²SCAN": 9.38, "PBEsol": 9.79, "RPBE": 8.62}, "main_hops": [{"hop": 1, "between_forms": ["A", "A"], "atoms_that_move_A": [["Ir", 1.17], ["Ir", 0.82], ["Ir", 0.81]], "Ir_at_the_top": {"neighbours_A": {"Ir": [2.23, 2.32, 2.36, 2.36, 2.41, 2.56]}, "next_atom_beyond_those_A": 2.98, "Voronoi_volume_A3": 12.6, "Bader_charge_e": 0.02}, "top_over_its_two_ends_eV": {"r²SCAN": [0.09, 0.09]}, "top_over_the_lowest_form_eV": {"r²SCAN": 0.09}}], "lowest_route_in_any_direction": {"hops_in_a_repeat": 2, "repeat_A": 3.84, "highest_hop": 1, "migration_barrier_eV": {"r²SCAN": 0.09, "PBEsol": 0.12, "RPBE": 0.1}}}], "at_the_interface": [{"defect": "the Ir vacancy", "searched": {"PET-MAD": {"starts": 44, "forms": 12, "paths": 47}, "r²SCAN": {"forms": 10, "paths": 4}}, "forms": [{"form": "A", "emptiest_Ir_site_before_it_was_emptied": {"height_A": -1.29, "neighbours_A": {"Ta": [2.5], "Ir": [2.66, 2.66, 2.66, 2.69, 2.69, 2.7, 2.71, 2.74, 2.76]}, "next_atom_beyond_those_A": 3.48, "Voronoi_volume_A3": 14.7}, "nearest_atom_to_that_site_now_A": 2.29, "over_the_lowest_form_eV": {"r²SCAN": 0.0}}, {"form": "B", "emptiest_Ir_site_before_it_was_emptied": {"height_A": -3.46, "neighbours_A": {"Ir": [2.66, 2.66, 2.7, 2.7, 2.7, 2.71, 2.71, 2.71, 2.74, 2.74, 2.75, 2.77]}, "next_atom_beyond_those_A": 3.79, "Voronoi_volume_A3": 14.1}, "nearest_atom_to_that_site_now_A": 2.51, "over_the_lowest_form_eV": {"r²SCAN": 0.12}}, {"form": "C", "emptiest_Ir_site_before_it_was_emptied": {"height_A": -3.42, "neighbours_A": {"Ir": [2.68, 2.69, 2.7, 2.7, 2.71, 2.71, 2.72, 2.72, 2.72, 2.76, 2.81, 2.88]}, "next_atom_beyond_those_A": 3.8, "Voronoi_volume_A3": 14.4}, "nearest_atom_to_that_site_now_A": 2.59, "over_the_lowest_form_eV": {"r²SCAN": 0.31}}, {"form": "D", "emptiest_Ir_site_before_it_was_emptied": {"height_A": -1.16, "neighbours_A": {"Ta": [2.52, 3.09, 3.21], "Ir": [2.65, 2.66, 2.72, 2.73, 2.74, 2.77, 2.77, 2.78, 2.82]}, "next_atom_beyond_those_A": 3.81, "Voronoi_volume_A3": 15.0}, "nearest_atom_to_that_site_now_A": 1.93, "host_atoms_well_off_their_sites": 1, "over_the_lowest_form_eV": {"r²SCAN": 0.38}}, {"form": "E", "emptiest_Ir_site_before_it_was_emptied": {"height_A": -3.41, "neighbours_A": {"Ir": [2.66, 2.69, 2.7, 2.7, 2.7, 2.7, 2.72, 2.73, 2.75, 2.76, 2.76, 2.82]}, "next_atom_beyond_those_A": 3.78, "Voronoi_volume_A3": 14.3}, "nearest_atom_to_that_site_now_A": 2.38, "over_the_lowest_form_eV": {"r²SCAN": 0.38}}, {"form": "F", "emptiest_Ir_site_before_it_was_emptied": {"height_A": -3.41, "neighbours_A": {"Ir": [2.69, 2.69, 2.69, 2.71, 2.71, 2.71, 2.72, 2.72, 2.72, 2.78, 2.78, 2.78]}, "next_atom_beyond_those_A": 3.84, "Voronoi_volume_A3": 14.3}, "nearest_atom_to_that_site_now_A": 2.67, "over_the_lowest_form_eV": {"r²SCAN": 0.43}}, {"form": "G", "emptiest_Ir_site_before_it_was_emptied": {"height_A": -3.39, "neighbours_A": {"Ir": [2.69, 2.7, 2.7, 2.7, 2.71, 2.71, 2.73, 2.73, 2.76, 2.77, 2.77, 2.78]}, "next_atom_beyond_those_A": 3.72, "Voronoi_volume_A3": 14.4}, "nearest_atom_to_that_site_now_A": 2.64, "over_the_lowest_form_eV": {"r²SCAN": 0.45}}, {"form": "H", "emptiest_Ir_site_before_it_was_emptied": {"height_A": -3.37, "neighbours_A": {"Ir": [2.68, 2.7, 2.72, 2.72, 2.72, 2.72, 2.73, 2.73, 2.75, 2.77, 2.79, 2.86]}, "next_atom_beyond_those_A": 3.81, "Voronoi_volume_A3": 14.6}, "nearest_atom_to_that_site_now_A": 2.67, "over_the_lowest_form_eV": {"r²SCAN": 0.64}}, {"form": "I", "emptiest_Ir_site_before_it_was_emptied": {"height_A": -1.1, "neighbours_A": {"Ta": [2.61, 2.84, 3.19], "Ir": [2.63, 2.66, 2.74, 2.75, 2.75, 2.76, 2.77, 2.82, 2.82]}, "next_atom_beyond_those_A": 3.72, "Voronoi_volume_A3": 15.0}, "nearest_atom_to_that_site_now_A": 2.41, "over_the_lowest_form_eV": {"r²SCAN": 0.75}}, {"form": "J", "emptiest_Ir_site_before_it_was_emptied": {"height_A": -1.1, "neighbours_A": {"Ir": [2.63, 2.69, 2.69, 2.73, 2.76, 2.77, 2.78, 2.81, 2.9], "Ta": [2.71, 2.72, 3.11]}, "next_atom_beyond_those_A": 3.87, "Voronoi_volume_A3": 14.9}, "nearest_atom_to_that_site_now_A": 2.49, "over_the_lowest_form_eV": {"r²SCAN": 0.9}}], "formation_energy_eV": {"r²SCAN": 1.12, "PBEsol": 1.25, "RPBE": 1.07}, "main_hops": [{"hop": 1, "between_forms": ["A", "D"], "atoms_that_move_A": [["Ir", 2.38], ["Ir", 1.96]], "Ir_at_the_top": {"height_A": -0.76, "neighbours_A": {"Ta": [2.47, 2.51], "Ir": [2.52, 2.62, 2.63, 2.71]}, "next_atom_beyond_those_A": 3.05, "Voronoi_volume_A3": 17.0, "Bader_charge_e": -0.69}, "top_over_its_two_ends_eV": {"r²SCAN": [1.23, 0.85]}, "top_over_the_lowest_form_eV": {"r²SCAN": 1.23}}, {"hop": 2, "between_forms": ["A", "I"], "atoms_that_move_A": [["Ir", 2.81]], "Ir_at_the_top": {"height_A": -0.93, "neighbours_A": {"Ta": [2.4, 2.89, 2.91], "Ir": [2.52, 2.61, 2.7, 2.95, 3.06]}, "next_atom_beyond_those_A": 3.13, "Voronoi_volume_A3": 17.6, "Bader_charge_e": -0.67}, "top_over_its_two_ends_eV": {"r²SCAN": [1.35, 0.59]}, "top_over_the_lowest_form_eV": {"r²SCAN": 1.35}}, {"hop": 3, "between_forms": ["D", "J"], "atoms_that_move_A": [["Ir", 2.71], ["Ir", 0.84]], "Ir_at_the_top": {"height_A": -0.97, "neighbours_A": {"Ta": [2.52, 2.8, 3.0], "Ir": [2.57, 2.67, 2.71, 2.75, 2.85, 2.98]}, "next_atom_beyond_those_A": 3.23, "Voronoi_volume_A3": 17.4, "Bader_charge_e": -0.57}, "top_over_its_two_ends_eV": {"r²SCAN": [1.21, 0.69]}, "top_over_the_lowest_form_eV": {"r²SCAN": 1.59}}, {"hop": 4, "between_forms": ["I", "J"], "atoms_that_move_A": [["Ir", 2.31]], "Ir_at_the_top": {"height_A": -0.93, "neighbours_A": {"Ta": [2.58, 2.59], "Ir": [2.59, 2.65, 2.69]}, "next_atom_beyond_those_A": 3.05, "Voronoi_volume_A3": 18.4, "Bader_charge_e": -0.64}, "top_over_its_two_ends_eV": {"r²SCAN": [1.13, 0.98]}, "top_over_the_lowest_form_eV": {"r²SCAN": 1.88}}], "lowest_route_along_[-101]": {"hops_in_a_repeat": 4, "repeat_A": {"[-101]": 10.88, "[1-21]": 0.0}, "highest_hop": 4, "migration_barrier_eV": {"r²SCAN": 1.88, "PBEsol": 2.06, "RPBE": 1.73}}, "lowest_route_along_[1-21]": {"hops_in_a_repeat": 4, "repeat_A": {"[-101]": 5.44, "[1-21]": 9.42}, "highest_hop": 4, "migration_barrier_eV": {"r²SCAN": 1.88, "PBEsol": 2.06, "RPBE": 1.73}}}, {"defect": "the Ir interstitial", "searched": {"PET-MAD": {"starts": 157, "forms": 22, "paths": 405}, "r²SCAN": {"forms": 7, "paths": 3, "further_tops_looked_at": 3}}, "forms": [{"form": "A", "Ir_atom_farthest_off_a_site": {"height_A": 0.74, "neighbours_A": {"N": [2.06], "Ta": [2.39, 2.43, 2.44], "Ir": [2.58, 2.6, 2.64]}, "next_atom_beyond_those_A": 3.46, "Voronoi_volume_A3": 13.9, "from_the_nearest_Ir_site_A": 2.4, "Bader_charge_e": -0.53}, "host_atoms_well_off_their_sites": 2, "over_the_lowest_form_eV": {"r²SCAN": 0.0}}, {"form": "B", "Ir_atom_farthest_off_a_site": {"height_A": 0.8, "neighbours_A": {"N": [2.1], "Ta": [2.32, 2.39, 2.47], "Ir": [2.5, 2.64, 2.68]}, "next_atom_beyond_those_A": 2.93, "Voronoi_volume_A3": 12.8, "from_the_nearest_Ir_site_A": 2.32, "Bader_charge_e": -0.68}, "host_atoms_well_off_their_sites": 2, "over_the_lowest_form_eV": {"r²SCAN": 0.93}}, {"form": "C", "Ir_atom_farthest_off_a_site": {"height_A": 0.67, "neighbours_A": {"Ta": [2.38, 2.39, 2.39], "Ir": [2.58, 2.58, 2.58], "N": [2.69, 2.69, 2.7]}, "next_atom_beyond_those_A": 3.47, "Voronoi_volume_A3": 13.6, "from_the_nearest_Ir_site_A": 2.49, "Bader_charge_e": -0.51}, "host_atoms_well_off_their_sites": 1, "over_the_lowest_form_eV": {"r²SCAN": 0.93}}, {"form": "D", "Ir_atom_farthest_off_a_site": {"height_A": -1.86, "neighbours_A": {"Ir": [2.27, 2.34, 2.42, 2.43, 2.48]}, "next_atom_beyond_those_A": 2.75, "Voronoi_volume_A3": 13.3, "from_the_nearest_Ir_site_A": 1.35, "Bader_charge_e": -0.11}, "host_atoms_well_off_their_sites": 2, "over_the_lowest_form_eV": {"r²SCAN": 2.27}}, {"form": "E", "Ir_atom_farthest_off_a_site": {"height_A": -0.55, "neighbours_A": {"Ir": [2.28, 2.28, 2.41], "Ta": [2.46, 2.55, 2.64]}, "next_atom_beyond_those_A": 2.92, "Voronoi_volume_A3": 13.8, "from_the_nearest_Ir_site_A": 1.5, "Bader_charge_e": -0.65}, "host_atoms_well_off_their_sites": 2, "over_the_lowest_form_eV": {"r²SCAN": 2.44}}, {"form": "F", "Ir_atom_farthest_off_a_site": {"height_A": -0.48, "neighbours_A": {"Ir": [2.28, 2.28, 2.39], "Ta": [2.45, 2.5, 2.59]}, "next_atom_beyond_those_A": 2.87, "Voronoi_volume_A3": 13.4, "from_the_nearest_Ir_site_A": 1.51, "Bader_charge_e": -0.7}, "host_atoms_well_off_their_sites": 2, "over_the_lowest_form_eV": {"r²SCAN": 2.51}}, {"form": "G", "Ir_atom_farthest_off_a_site": {"height_A": -0.59, "neighbours_A": {"Ir": [2.3, 2.34, 2.37, 2.84, 2.86], "Ta": [2.54, 2.57, 2.58]}, "next_atom_beyond_those_A": 3.18, "Voronoi_volume_A3": 13.8, "from_the_nearest_Ir_site_A": 1.39, "Bader_charge_e": -0.63}, "host_atoms_well_off_their_sites": 3, "over_the_lowest_form_eV": {"r²SCAN": 2.71}}], "formation_energy_eV": {"r²SCAN": 4.15, "PBEsol": 4.17, "RPBE": 3.86}, "main_hops": [{"hop": 1, "between_forms": ["A", "A"], "atoms_that_move_A": [["Ir", 2.76], ["Ta", 1.28], ["Ta", 0.92]], "Ir_at_the_top": {"height_A": 0.67, "neighbours_A": {"Ta": [2.36, 2.38, 2.51, 2.94], "N": [2.39, 2.87, 2.97], "Ir": [2.53, 2.57, 2.7]}, "next_atom_beyond_those_A": 3.34, "Voronoi_volume_A3": 13.5, "Bader_charge_e": -0.62}, "top_over_its_two_ends_eV": {"r²SCAN": [1.21, 1.21]}, "top_over_the_lowest_form_eV": {"r²SCAN": 1.21}}, {"hop": 2, "between_forms": ["A", "D"], "atoms_that_move_A": [["Ir", 2.95], ["Ir", 1.85], ["Ta", 0.92], ["Ir", 0.85]], "Ir_at_the_top": {"height_A": -0.33, "neighbours_A": {"Ir": [2.3, 2.39, 2.55, 2.68], "Ta": [2.4, 2.42, 2.73]}, "next_atom_beyond_those_A": 3.15, "Voronoi_volume_A3": 13.9, "Bader_charge_e": -0.87}, "top_over_its_two_ends_eV": {"r²SCAN": [2.52, 0.25]}, "top_over_the_lowest_form_eV": {"r²SCAN": 2.52}}, {"hop": 3, "between_forms": ["A", "D"], "atoms_that_move_A": [["Ir", 3.3], ["Ir", 1.27], ["Ta", 0.96]], "Ir_at_the_top": {"height_A": -0.25, "neighbours_A": {"Ir": [2.31, 2.34, 2.43, 2.79], "Ta": [2.38, 2.44, 2.58]}, "next_atom_beyond_those_A": 3.04, "Voronoi_volume_A3": 13.3, "Bader_charge_e": -0.84}, "top_over_its_two_ends_eV": {"r²SCAN": [2.54, 0.27]}, "top_over_the_lowest_form_eV": {"r²SCAN": 2.54}}], "lowest_route_along_[-101]": {"hops_in_a_repeat": 3, "repeat_A": {"[-101]": 5.44, "[1-21]": 9.42}, "highest_hop": 3, "migration_barrier_eV": {"r²SCAN": 2.54, "PBEsol": 2.81, "RPBE": 2.25}}, "lowest_route_along_[1-21]": {"hops_in_a_repeat": 3, "repeat_A": {"[-101]": 5.44, "[1-21]": 9.42}, "highest_hop": 3, "migration_barrier_eV": {"r²SCAN": 2.54, "PBEsol": 2.81, "RPBE": 2.25}}}], "result": {"in the perfect crystal": {"carried_in_r²SCAN_by": "the Ir vacancy", "activation_energy_eV": {"r²SCAN": 4.33, "PBEsol": 4.71, "RPBE": 4.07}}, "along [-101]": {"carried_in_r²SCAN_by": "the Ir vacancy", "activation_energy_eV": {"r²SCAN": 3.0, "PBEsol": 3.31, "RPBE": 2.8}}, "along [1-21]": {"carried_in_r²SCAN_by": "the Ir vacancy", "activation_energy_eV": {"r²SCAN": 3.0, "PBEsol": 3.31, "RPBE": 2.8}}, "easiest_direction_less_the_perfect_crystal_eV": {"r²SCAN": -1.33, "PBEsol": -1.39, "RPBE": -1.27}, "agreement": "The methods agree on the sign. In r²SCAN, PBEsol and RPBE the activation energy is lower along the interface. They span 0.12 eV, or 9% of the largest.", "log10_rates": {"about": "The common logarithm of (kT/h) exp(−E/kT), per second, with that activation energy as E. The prefactor is assumed, and entropies and correlation are left out, so it may be off by a few powers of ten.", "at_100_C": {"easiest direction": {"r²SCAN": -27.6, "PBEsol": -31.8, "RPBE": -24.9, "spread": 6.9}, "perfect crystal": {"r²SCAN": -45.6, "PBEsol": -50.7, "RPBE": -42.1, "spread": 8.6}}, "at_400_C": {"easiest direction": {"r²SCAN": -9.3, "PBEsol": -11.6, "RPBE": -7.8, "spread": 3.8}, "perfect crystal": {"r²SCAN": -19.3, "PBEsol": -22.1, "RPBE": -17.3, "spread": 4.8}}}}, "structures": {"of": "the Ir vacancy, at the interface, relaxed in r²SCAN", "cell_A": [[10.8748, 0.0, 0.0], [-5.4374, 9.4178, 0.0], [-5.4374, 3.1393, 24.319]], "interface_at_z_A": 12.16, "symbols": "N N N N N N N N N N N N N Ta Ta Ta Ta Ta Ta Ta Ta Ta Ta Ta Ta Ta Ir Ir Ir Ir Ir Ir Ir Ir Ir Ir Ir Ir Ir Ir Ir Ir Ta Ta Ta Ta Ta Ta Ta Ta Ta Ta Ta Ta Ta N N N N N N N N N N N N N Ta Ta Ta Ta Ta Ta Ta Ta Ta Ta Ta Ta Ta N N N N N N N N N N N N N Ta Ta Ta Ta Ta Ta Ta Ta Ta Ta Ta Ta Ta Ir Ir Ir Ir Ir Ir Ir Ir Ir Ir Ir Ir Ir Ir Ir Ir Ir Ir Ir Ir Ir Ir Ir Ir Ir Ir Ir Ir Ir Ir Ir Ir Ir Ir Ir Ir Ir Ir Ir Ir Ir Ir Ir Ir Ir Ir Ir Ir Ir Ir Ir Ir Ir Ir Ir Ir Ir Ir Ir Ir Ir Ir Ir Ir Ir Ir Ir Ir Ir Ir Ir Ir Ir Ir Ir Ir Ir Ir Ir", "lowest_form_A": [[-4.27, 4.31, 20.46], [-6.35, 6.48, 20.42], [3.69, 3.58, 20.42], [2.5, 8.65, 20.42], [1.63, 5.77, 20.4], [0.8, 2.9, 20.42], [0.4, 10.81, 20.46], [-0.44, 7.93, 20.42], [-1.3, 5.08, 20.42], [-7.56, 11.61, 20.46], [-2.55, 10.1, 20.45], [-3.4, 7.22, 20.45], [-5.48, 9.41, 20.45], [-2.58, 3.98, 21.91], [-4.75, 5.97, 21.91], [5.28, 3.02, 21.91], [-6.69, 8.13, 21.9], [3.24, 5.23, 21.88], [-3.04, 11.8, 21.9], [-8.69, 10.31, 21.91], [1.29, 7.44, 21.88], [0.36, 4.65, 21.88], [-5.88, 11.2, 21.91], [-0.79, 9.56, 21.91], [-1.69, 6.8, 21.9], [-3.81, 8.91, 21.89], [-5.08, 3.49, 24.31], [-6.48, 5.9, 24.12], [-8.05, 8.19, 24.1], [-9.35, 10.52, 24.31], [-2.43, 3.3, 24.31], [-3.69, 5.77, 24.18], [-5.12, 8.14, 24.12], [-6.58, 10.38, 24.18], [0.36, 3.32, 24.12], [-1.06, 5.6, 24.1], [-2.48, 8.16, 24.12], [-3.82, 10.44, 24.12], [3.12, 3.53, 24.1], [1.63, 5.77, 24.04], [0.14, 8.1, 24.12], [-1.15, 10.58, 24.18], [-2.66, 3.96, 13.28], [-4.77, 5.99, 13.28], [5.22, 3.03, 13.3], [4.14, 8.19, 13.28], [3.22, 5.24, 13.33], [2.34, 2.38, 13.3], [2.06, 10.37, 13.1], [1.29, 7.46, 13.3], [0.32, 4.66, 13.32], [-0.53, 1.8, 13.28], [-0.86, 9.56, 13.29], [-1.74, 6.79, 13.29], [-3.84, 8.92, 13.28], [-4.32, 4.32, 14.74], [4.5, 6.5, 14.77], [3.65, 3.59, 14.78], [2.46, 8.7, 14.71], [1.6, 5.78, 14.79], [0.75, 2.91, 14.78], [0.33, 10.82, 14.71], [-0.47, 7.93, 14.77], [-1.35, 5.08, 14.77], [-2.19, 2.18, 14.68], [-2.59, 10.12, 14.74], [-3.44, 7.23, 14.73], [-5.52, 9.43, 14.72], [-2.6, 3.85, 16.15], [-4.69, 6.02, 16.16], [5.35, 3.11, 16.16], [-6.76, 8.21, 16.15], [3.27, 5.3, 16.17], [2.43, 2.39, 16.17], [2.02, 10.37, 16.1], [1.19, 7.47, 16.16], [0.34, 4.58, 16.17], [-5.94, 11.1, 16.15], [-0.9, 9.63, 16.16], [-1.75, 6.74, 16.16], [-3.84, 8.92, 16.15], [-4.26, 4.32, 17.59], [-6.34, 6.51, 17.59], [3.7, 3.59, 17.6], [2.45, 8.69, 17.58], [1.61, 5.78, 17.59], [0.77, 2.88, 17.59], [0.36, 10.84, 17.58], [-0.48, 7.95, 17.59], [-1.34, 5.05, 17.59], [-7.6, 11.58, 17.58], [-2.57, 10.12, 17.59], [-3.42, 7.22, 17.59], [-5.5, 9.41, 17.59], [-2.58, 3.85, 19.03], [-4.67, 6.01, 19.03], [5.38, 3.1, 19.03], [-6.74, 8.2, 19.02], [3.29, 5.28, 19.02], [-2.98, 11.8, 19.03], [-8.83, 10.37, 19.02], [1.21, 7.47, 19.02], [0.36, 4.57, 19.02], [-5.91, 11.1, 19.03], [-0.88, 9.63, 19.03], [-1.74, 6.74, 19.03], [-3.82, 8.91, 19.03], [-3.79, 8.9, 2.2], [0.31, 1.89, 2.15], [-1.09, 4.21, 2.12], [-2.48, 6.54, 2.14], [-1.03, 8.86, 2.14], [3.05, 1.8, 2.14], [1.68, 4.19, 2.1], [0.28, 6.53, 2.1], [1.68, 8.92, 2.1], [5.76, 1.82, 2.1], [4.37, 4.16, 2.11], [3.0, 6.56, 2.1], [4.39, 8.96, 2.14], [8.46, 1.87, 2.1], [7.06, 4.18, 2.1], [5.68, 6.53, 2.14], [-2.4, 8.11, 4.36], [1.67, 1.06, 4.36], [0.31, 3.42, 4.34], [-1.05, 5.77, 4.34], [0.32, 8.1, 4.33], [4.4, 1.04, 4.34], [3.03, 3.4, 4.35], [1.67, 5.77, 4.34], [3.03, 8.11, 4.33], [7.12, 1.05, 4.33], [5.74, 3.39, 4.32], [4.36, 5.75, 4.33], [-5.14, 8.11, 4.36], [-1.05, 1.07, 4.33], [-2.41, 3.42, 4.32], [-3.79, 5.75, 4.34], [-1.02, 7.34, 6.57], [-2.4, 9.7, 6.56], [1.67, 2.63, 6.57], [0.33, 4.98, 6.58], [1.68, 7.32, 6.58], [0.32, 9.69, 6.55], [4.4, 2.63, 6.56], [3.04, 4.97, 6.58], [4.39, 7.3, 6.56], [3.03, 9.66, 6.54], [7.12, 2.61, 6.53], [5.77, 4.96, 6.55], [-3.75, 7.32, 6.56], [-5.13, 9.68, 6.56], [-1.04, 2.61, 6.55], [-2.37, 4.98, 6.55], [0.32, 6.54, 8.81], [-1.04, 8.95, 8.79], [3.04, 1.84, 8.77], [1.71, 4.18, 8.8], [3.04, 6.55, 8.8], [1.64, 8.91, 8.79], [5.79, 1.84, 8.78], [4.44, 4.21, 8.79], [5.81, 6.54, 8.77], [4.39, 8.86, 8.76], [8.48, 1.78, 8.73], [7.19, 4.17, 8.74], [-2.37, 6.56, 8.76], [-3.75, 8.89, 8.75], [0.32, 1.79, 8.78], [-1.0, 4.16, 8.76], [1.68, 5.75, 11.18], [0.27, 8.11, 11.04], [-1.0, 10.58, 11.03], [3.17, 3.5, 11.11], [4.43, 5.82, 11.06], [2.92, 8.14, 11.03], [5.88, 3.45, 10.93], [-3.62, 5.72, 11.04], [-5.08, 8.08, 11.07], [-6.54, 10.36, 10.98], [-2.33, 3.26, 10.91], [-0.98, 5.63, 11.08], [-2.38, 8.16, 11.06], [-3.76, 10.45, 11.05], [0.42, 3.33, 11.09]], "top_of_the_easiest_route_A": [[-4.27, 4.31, 20.46], [-6.35, 6.48, 20.42], [3.69, 3.58, 20.42], [2.5, 8.65, 20.42], [1.63, 5.77, 20.4], [0.8, 2.9, 20.42], [0.4, 10.81, 20.46], [-0.44, 7.93, 20.42], [-1.3, 5.08, 20.42], [-7.56, 11.61, 20.46], [-2.55, 10.1, 20.45], [-3.4, 7.22, 20.45], [-5.48, 9.41, 20.45], [-2.58, 3.98, 21.91], [-4.75, 5.97, 21.91], [5.28, 3.02, 21.91], [-6.69, 8.13, 21.9], [3.24, 5.23, 21.88], [-3.04, 11.8, 21.9], [-8.69, 10.31, 21.91], [1.29, 7.44, 21.88], [0.36, 4.65, 21.88], [-5.88, 11.2, 21.91], [-0.79, 9.56, 21.91], [-1.69, 6.8, 21.9], [-3.81, 8.91, 21.89], [-5.08, 3.49, 24.31], [-6.48, 5.9, 24.12], [-8.05, 8.19, 24.1], [-9.35, 10.52, 24.31], [-2.43, 3.3, 24.31], [-3.69, 5.77, 24.18], [-5.12, 8.14, 24.12], [-6.58, 10.38, 24.18], [0.36, 3.32, 24.12], [-1.06, 5.6, 24.1], [-2.48, 8.16, 24.12], [-3.82, 10.44, 24.12], [3.12, 3.53, 24.1], [1.63, 5.77, 24.04], [0.14, 8.1, 24.12], [-1.15, 10.58, 24.18], [-2.66, 3.91, 13.28], [-4.79, 5.92, 13.27], [5.22, 3.03, 13.31], [4.12, 8.15, 13.2], [3.2, 5.22, 13.32], [2.33, 2.38, 13.3], [2.07, 10.26, 13.27], [1.07, 7.43, 13.22], [0.31, 4.61, 13.35], [-0.52, 1.76, 13.28], [-0.94, 9.57, 13.31], [-1.86, 6.7, 13.32], [-3.85, 8.9, 13.25], [-4.33, 4.29, 14.75], [4.49, 6.49, 14.74], [3.64, 3.58, 14.78], [2.41, 8.62, 14.72], [1.56, 5.78, 14.77], [0.74, 2.89, 14.78], [0.33, 10.8, 14.74], [-0.54, 7.91, 14.77], [-1.37, 5.04, 14.78], [-2.19, 2.15, 14.73], [-2.6, 10.11, 14.76], [-3.48, 7.2, 14.75], [-5.52, 9.4, 14.7], [-2.61, 3.82, 16.16], [-4.71, 6.0, 16.15], [5.35, 3.09, 16.16], [-6.78, 8.18, 16.12], [3.25, 5.28, 16.16], [2.42, 2.38, 16.17], [2.01, 10.34, 16.14], [1.16, 7.45, 16.14], [0.32, 4.56, 16.18], [-5.94, 11.08, 16.16], [-0.92, 9.62, 16.17], [-1.78, 6.72, 16.17], [-3.86, 8.9, 16.14], [-4.27, 4.31, 17.6], [-6.35, 6.49, 17.58], [3.69, 3.58, 17.6], [2.44, 8.66, 17.58], [1.6, 5.77, 17.59], [0.76, 2.86, 17.6], [0.35, 10.83, 17.6], [-0.49, 7.93, 17.59], [-1.35, 5.04, 17.6], [-7.61, 11.56, 17.59], [-2.58, 10.1, 17.6], [-3.44, 7.21, 17.6], [-5.51, 9.39, 17.58], [-2.58, 3.84, 19.04], [-4.68, 6.0, 19.03], [5.38, 3.1, 19.04], [-6.75, 8.19, 19.02], [3.28, 5.28, 19.02], [-2.99, 11.8, 19.03], [-8.83, 10.36, 19.03], [1.2, 7.46, 19.01], [0.35, 4.57, 19.02], [-5.92, 11.09, 19.03], [-0.89, 9.62, 19.03], [-1.74, 6.74, 19.03], [-3.83, 8.91, 19.03], [-3.78, 8.91, 2.21], [0.32, 1.91, 2.15], [-1.08, 4.22, 2.11], [-2.47, 6.55, 2.13], [-1.02, 8.88, 2.14], [3.06, 1.81, 2.13], [1.69, 4.21, 2.09], [0.29, 6.55, 2.1], [1.7, 8.94, 2.1], [5.77, 1.83, 2.1], [4.38, 4.17, 2.11], [3.01, 6.58, 2.1], [4.4, 8.97, 2.14], [8.47, 1.89, 2.1], [7.08, 4.2, 2.11], [5.69, 6.54, 2.15], [-2.38, 8.13, 4.36], [1.69, 1.08, 4.36], [0.33, 3.46, 4.34], [-1.03, 5.79, 4.34], [0.34, 8.13, 4.33], [4.42, 1.06, 4.33], [3.04, 3.43, 4.34], [1.68, 5.78, 4.31], [3.04, 8.12, 4.33], [7.14, 1.07, 4.32], [5.76, 3.42, 4.32], [4.38, 5.77, 4.34], [-5.12, 8.12, 4.37], [-1.02, 1.08, 4.35], [-2.39, 3.45, 4.33], [-3.77, 5.77, 4.34], [-0.99, 7.37, 6.57], [-2.37, 9.72, 6.55], [1.69, 2.65, 6.58], [0.36, 5.01, 6.6], [1.69, 7.35, 6.58], [0.34, 9.72, 6.53], [4.4, 2.68, 6.54], [3.05, 5.01, 6.59], [4.41, 7.32, 6.57], [3.06, 9.68, 6.52], [7.14, 2.65, 6.52], [5.79, 5.0, 6.55], [-3.72, 7.34, 6.56], [-5.09, 9.7, 6.56], [-1.0, 2.64, 6.54], [-2.34, 5.01, 6.55], [0.33, 6.6, 8.89], [-1.0, 8.98, 8.76], [3.08, 1.86, 8.77], [1.72, 4.2, 8.81], [3.03, 6.6, 8.82], [1.71, 8.95, 8.74], [5.77, 1.91, 8.7], [4.46, 4.27, 8.79], [5.85, 6.58, 8.8], [4.46, 8.87, 8.74], [8.54, 1.81, 8.69], [7.23, 4.24, 8.73], [-2.31, 6.62, 8.76], [-3.71, 8.91, 8.77], [0.36, 1.8, 8.82], [-0.97, 4.18, 8.77], [1.71, 5.67, 11.1], [-0.93, 10.72, 11.03], [3.24, 3.57, 11.16], [4.39, 6.0, 11.09], [2.51, 8.15, 11.2], [1.64, 10.58, 10.82], [5.93, 3.63, 10.99], [-3.52, 5.84, 11.01], [-4.92, 8.09, 11.08], [-6.58, 10.26, 11.02], [-2.25, 3.25, 10.9], [-0.91, 5.46, 11.18], [-1.15, 8.04, 11.23], [-3.6, 10.39, 11.02], [0.56, 3.21, 11.17]]}, "run_times": ["search for forms and paths on the learned potential PET-MAD, 2 runs (186 to 188 atoms): 838 to 3,882 s each on 16 vCPUs (AMD EPYC, Intel Xeon).", "r²SCAN relaxations of forms, paths and saddles in the DFT code, 20 runs (186 to 188 atoms): 874 to 11,576 s each on 16 vCPUs (AMD EPYC, AMD EPYC 9755, Intel Xeon, Intel Xeon 6975P-C).", "search for forms and paths on the learned potential PET-MAD, 12 runs (107 to 188 atoms): 2 to 6,291 s each on 8 vCPUs (AMD EPYC, Intel Xeon).", "r²SCAN single point, with a search for lower electronic states, in the DFT code, 25 runs (109 to 188 atoms): 43 to 169 s each on one H100.", "PBEsol stresses of the perfect crystal, for its lattice, in the DFT code (1 atoms): 5 s on 16 vCPUs (AMD EPYC).", "PBEsol single point, with a search for lower electronic states, in the DFT code, 5 runs (186 to 188 atoms): 47 to 52 s each on one H100.", "RPBE stresses of the perfect crystal, for its lattice, in the DFT code (1 atoms): 5 s on 16 vCPUs (AMD EPYC).", "RPBE single point, with a search for lower electronic states, in the DFT code, 5 runs (186 to 188 atoms): 49 to 50 s each on one H100.", "r²SCAN single point, with a search for lower electronic states, in the DFT code, 6 runs (107 to 187 atoms): 40 to 92 s each on one H200.", "PBEsol single point, with a search for lower electronic states, in the DFT code, 6 runs (107 to 187 atoms): 20 to 44 s each on one H200.", "RPBE single point, with a search for lower electronic states, in the DFT code, 6 runs (107 to 187 atoms): 21 to 47 s each on one H200.", "r²SCAN relaxations of forms, paths and saddles in the DFT code, 5 runs (107 to 109 atoms): 592 to 1,720 s each on 8 vCPUs (AMD EPYC)."]}